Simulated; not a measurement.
{"series": "added HX (1.2 per nm², or 1/2 for each (1×1) cell of the unreconstructed face), on α-cristobalite SiO₂(101) with 4.9 single silanols per nm²", "what_changes": "the halogen X", "about": "These values are gathered from the members' own records, and the series may have further members that aren't given here. A pair of members is compared in the methods that have both. The methods disagree on it if two put it in opposite orders, each by more than any stated margin, and it's otherwise too close to tell if one is within that margin. Signs are counted likewise. A percentage is null where the mean size is within the margin. Agreement between methods doesn't show that they're right.", "quantities": [{"quantity": "the mean energy of HX(g) → HX(surface, split or whole), in eV", "methods_and_checks": ["r²SCAN+rVV10, on the lowest structures that a search on learned potentials and DFT's relaxations found. A mean or a change counts from the starting surface. RPBE, rev-vdW-DF2 and HSE06 are single points on the r²SCAN+rVV10 structures and lattice, and of those only rev-vdW-DF2 has dispersion. The cell keeps the untreated lattice, so a modified layer can be strained. Energies have no zero-point, thermal or spin–orbit terms, and none is a barrier. These values haven't been checked against measurements."], "members": [{"member": "F", "note": "The added atoms lie on the surface, and break none of its back bonds. Still whole: 0 of the 2 HF. Formed, and still on the surface: 2 H₂O.", "r²SCAN+rVV10": -1.06, "RPBE": -0.8, "rev-vdW-DF2": -0.97, "HSE06": -0.96}, {"member": "Cl", "note": "The added atoms lie on the surface, and break none of its back bonds. Still whole: 0 of the 2 HCl. Formed, and still on the surface: 2 H₂O (1 bonded to an atom of the surface).", "r²SCAN+rVV10": -0.54, "RPBE": -0.18, "rev-vdW-DF2": -0.49, "HSE06": -0.41}], "agreement": {"margin": 0.03, "all methods": {"on_each_member's_sign": {"agree": 2, "disagree": 0}, "on_each_pair's_order": {"agree": 1, "disagree": 0}}, "RPBE against r²SCAN+rVV10": {"on_each_member's_sign": {"agree": 2, "disagree": 0}, "on_each_pair's_order": {"agree": 1, "disagree": 0}, "mean_difference": 0.31, "mean_absolute_difference_as_percent_of_the_mean_size": 38.8, "mean_absolute_difference_in_changes_between_members_as_percent_of_their_mean_size": 19.2}, "rev-vdW-DF2 against r²SCAN+rVV10": {"on_each_member's_sign": {"agree": 2, "disagree": 0}, "on_each_pair's_order": {"agree": 1, "disagree": 0}, "mean_difference": 0.07, "mean_absolute_difference_as_percent_of_the_mean_size": 8.8, "mean_absolute_difference_in_changes_between_members_as_percent_of_their_mean_size": 7.7}, "HSE06 against r²SCAN+rVV10": {"on_each_member's_sign": {"agree": 2, "disagree": 0}, "on_each_pair's_order": {"agree": 1, "disagree": 0}, "mean_difference": 0.115, "mean_absolute_difference_as_percent_of_the_mean_size": 14.4, "mean_absolute_difference_in_changes_between_members_as_percent_of_their_mean_size": 5.8}}}, {"quantity": "the rise of the vacuum level over the slab's inside, in eV", "methods_and_checks": ["r²SCAN+rVV10, on the lowest structures that a search on learned potentials and DFT's relaxations found. A mean or a change counts from the starting surface. RPBE, rev-vdW-DF2 and HSE06 are single points on the r²SCAN+rVV10 structures and lattice, and of those only rev-vdW-DF2 has dispersion. The cell keeps the untreated lattice, so a modified layer can be strained. Energies have no zero-point, thermal or spin–orbit terms, and none is a barrier. These values haven't been checked against measurements."], "members": [{"member": "F", "r²SCAN+rVV10": 0.31, "RPBE": 0.3, "rev-vdW-DF2": 0.3, "HSE06": 0.32}, {"member": "Cl", "r²SCAN+rVV10": 0.28, "RPBE": 0.29, "rev-vdW-DF2": 0.26, "HSE06": 0.28}], "agreement": {"margin": 0.03, "all methods": {"on_each_member's_sign": {"agree": 2, "disagree": 0}, "on_each_pair's_order": {"agree": 0, "disagree": 0, "too_close_to_tell": 1}}, "RPBE against r²SCAN+rVV10": {"on_each_member's_sign": {"agree": 2, "disagree": 0}, "on_each_pair's_order": {"agree": 0, "disagree": 0, "too_close_to_tell": 1}, "mean_difference": 0.0, "mean_absolute_difference_as_percent_of_the_mean_size": 3.4, "mean_absolute_difference_in_changes_between_members_as_percent_of_their_mean_size": null}, "rev-vdW-DF2 against r²SCAN+rVV10": {"on_each_member's_sign": {"agree": 2, "disagree": 0}, "on_each_pair's_order": {"agree": 0, "disagree": 0, "too_close_to_tell": 1}, "mean_difference": -0.015, "mean_absolute_difference_as_percent_of_the_mean_size": 5.1, "mean_absolute_difference_in_changes_between_members_as_percent_of_their_mean_size": null}, "HSE06 against r²SCAN+rVV10": {"on_each_member's_sign": {"agree": 2, "disagree": 0}, "on_each_pair's_order": {"agree": 0, "disagree": 0, "too_close_to_tell": 1}, "mean_difference": 0.005, "mean_absolute_difference_as_percent_of_the_mean_size": 1.7, "mean_absolute_difference_in_changes_between_members_as_percent_of_their_mean_size": null}}}, {"quantity": "the energy to take off H₂O(g), in eV", "methods_and_checks": ["r²SCAN+rVV10. Each value is one local removal from the lowest structure that a search found, with ligands from within 5 Å. What stays behind was only relaxed, so a value is an upper bound, and can jump by several eV between members with the atom that was within reach and how well its hole heals. All the methods share those structures, so their agreement doesn't make such a jump a trend in etching. None has been checked against a measurement. RPBE, rev-vdW-DF2 and HSE06 are single points on the r²SCAN+rVV10 structures and lattice, and of those only rev-vdW-DF2 has dispersion. The cell keeps the untreated lattice, so a modified layer can be strained. Energies have no zero-point, thermal or spin–orbit terms, and none is a barrier."], "members": [{"member": "F", "note": "Bonds cut: none. It had 2 of its 2 ligands already.", "r²SCAN+rVV10": 0.72, "RPBE": 0.38, "rev-vdW-DF2": 0.67, "HSE06": 0.58}, {"member": "Cl", "note": "Bonds cut: none. It had 2 of its 2 ligands already.", "r²SCAN+rVV10": 0.86, "RPBE": 0.37, "rev-vdW-DF2": 0.78, "HSE06": 0.72}], "agreement": {"margin": 0.03, "all methods": {"on_each_member's_sign": {"agree": 2, "disagree": 0}, "on_each_pair's_order": {"agree": 0, "disagree": 0, "too_close_to_tell": 1}}, "RPBE against r²SCAN+rVV10": {"on_each_member's_sign": {"agree": 2, "disagree": 0}, "on_each_pair's_order": {"agree": 0, "disagree": 0, "too_close_to_tell": 1}, "mean_difference": -0.415, "mean_absolute_difference_as_percent_of_the_mean_size": 52.5, "mean_absolute_difference_in_changes_between_members_as_percent_of_their_mean_size": 107.1}, "rev-vdW-DF2 against r²SCAN+rVV10": {"on_each_member's_sign": {"agree": 2, "disagree": 0}, "on_each_pair's_order": {"agree": 1, "disagree": 0}, "mean_difference": -0.065, "mean_absolute_difference_as_percent_of_the_mean_size": 8.2, "mean_absolute_difference_in_changes_between_members_as_percent_of_their_mean_size": 21.4}, "HSE06 against r²SCAN+rVV10": {"on_each_member's_sign": {"agree": 2, "disagree": 0}, "on_each_pair's_order": {"agree": 1, "disagree": 0}, "mean_difference": -0.14, "mean_absolute_difference_as_percent_of_the_mean_size": 17.7, "mean_absolute_difference_in_changes_between_members_as_percent_of_their_mean_size": 0.0}}}]}